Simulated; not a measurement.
{"material": "I-42d AgGaS₂(101) on I4/mcm SrS₂(112)", "family": "junctions of semiconductors and insulators", "design": {"substrate": "SrS2", "film": "AgGaS2", "fit": 1}, "method": "One abrupt interface between two stoichiometric slabs in vacuum, at 0 K, with the film strained to the substrate. Indices are on the axes of each space group's standard setting. Each crystal was relaxed beforehand in r²SCAN+rVV10 in VASP. The learned potential PET-MAD ranked its faces and endings, and with D3 chose the arrangement, and but for magnetic metals and some other magnets set the film's thinning and inner displacements and each slab's far face, which DFT holds as they are. r²SCAN+rVV10 in our DFT code (PAW, 480 eV, dipole correction) relaxed up to 6 Å on each side of the interface, and the same atoms of each slab alone, for up to three pairs of endings. The values are those of the pair with the highest work of separation less the cost of its two cuts, which is the potential's less what the bare slabs gain in DFT. Band edges are those of the unstrained bulk crystals in HSE06, plus any spin–orbit shift from r²SCAN in VASP, lined up by the atoms' potentials in each slab's middle, and followed to the interface along any field there.", "check_against_measurements": {"summary": "The valence offsets were compared with published measurements on 103 pairs, whatever face was measured, and the conduction offsets on 40, many of them derived from measured gaps. They were 0.91 and 0.93 eV off (root mean square). Half of the valence offsets were within 0.38 eV, but 19 missed by over 1 eV, and the worst by 3.9 eV. Sorted afterwards, those with a face that is said to be made neutral by a partly filled plane, or with a warning of a field, did no better than predicting no change, and those with a gap of over 6 eV were about 1.2 eV off. The work and the dipole are unchecked. About a fifth of the library was added after this comparison: most of its magnets, ordered alloys and semimetals, every crystal of over 24 atoms, and those with Pr, Nd or a noble gas.", "properties": {"valence offset": {"bar": "missed, with a mean error in a change of 0.92 eV, against a bar of 0.35 and 1.76 for predicting no change", "least_change_taken_as_resolved": "0.95 eV"}, "conduction offset": {"bar": "missed, with a mean error in a change of 0.70 eV, against a bar of 0.35 and 1.42 for predicting no change", "least_change_taken_as_resolved": "0.95 eV"}}}, "known_limit": "Our DFT code often warns that a k-mesh, which is shifted off Γ, lacks the crystal's symmetry. For 107 bulk crystals with that warning, the HSE06 gaps were within 0.1 eV of VASP's. Its effect on the slabs is untested.", "warnings": ["Nothing tests how far the two crystals would react in time, or whether this interface could be grown. Other faces, endings or oxygen contents can give very different values."], "substrate": {"formula": "SrS2", "space_group": "I4/mcm", "lattice_lengths_A": [6.103, 6.103, 7.635], "face": "(112)", "cells_in_the_ending": 1, "outer_planes_before_relaxing": "S, Sr₂S₂ at 0.7 Å, S at 1.4 Å, S at 2.9 Å", "on_the_relaxed_bare_face": "each element's outermost atom lies at a depth of 0.0 Å for S and 0.8 Å for Sr", "hse06_gap_eV": 2.38, "r2scan_rvv10_gap_without_spin_orbit_coupling_eV": 1.68, "spin_orbit_coupling_included": true, "bare_ionisation_energy_eV": 4.36, "bare_electron_affinity_eV": 1.98}, "film": {"formula": "AgGaS2", "space_group": "I-42d", "lattice_lengths_A": [5.735, 5.735, 10.313], "face": "(101)", "cells_in_the_ending": 1, "outer_planes_before_relaxing": "S, Ga at 0.4 Å, S at 1.1 Å, Ga at 1.7 Å", "on_the_relaxed_bare_face": "each element's outermost atom lies at a depth of 0.0 Å for S, 1.0 Å for Ga and 2.9 Å for Ag", "note": "The lattice lengths are the unstrained crystal's, and the bare levels the strained film's.", "hse06_gap_eV": 2.27, "r2scan_rvv10_gap_without_spin_orbit_coupling_eV": 1.56, "spin_orbit_coupling_included": true, "bare_ionisation_energy_eV": 6.53, "bare_electron_affinity_eV": 4.26}, "fit": "3 cells of AgGaS₂(101) on 2 of SrS₂(112), with [13-1] along [1-31], in 99.5 Å² and 204 atoms; the film is strained by +0.3% and −2.4% in the plane and +1.0% along its normal", "values": {"valence_offset_eV": -0.54, "conduction_offset_eV": -0.65, "work_of_separation_J_per_m2": 0.95, "shortest_distance_across_A": 2.34, "interface_dipole_eV": 1.63, "alignment": "staggered (type II), with the lower conduction edge in AgGaS₂ and the higher valence edge in SrS₂"}, "standard_errors": {}, "definitions": {"valence_offset_eV": "The film's valence edge less the substrate's.", "conduction_offset_eV": "The film's conduction edge less the substrate's.", "work_of_separation_J_per_m2": "The energy to part the interface into two relaxed slabs, with the film still strained.", "shortest_distance_across_A": "The shortest distance between an atom of the substrate and one of the film.", "interface_dipole_eV": "How far joining raises the film's levels against the substrate's, from where a common vacuum level puts them."}, "search": ["the learned potential PET-MAD, with D3's dispersion, relaxed 32 placings of 2 pairs of endings, and has a work of separation of 0.97 J/m² for this one", "SrS₂ ends, before relaxing and in one cell of its face, in S, Sr₂S₂ at 0.7 Å, S at 1.4 Å, S at 2.9 Å", "AgGaS₂ ends, before relaxing and in one cell of its face, in S, Ga at 0.4 Å, S at 1.1 Å, Ga at 1.7 Å"], "other_endings": ["in the same DFT with AgGaS₂ ending in Ag, S at 0.6 Å, Ag at 1.3 Å, S at 2.1 Å, which ranks 0.03 J/m² behind: valence offset −0.61 eV, conduction offset −0.71 eV, dipole +1.24 eV and work of separation 0.92 J/m², with a bare ionisation energy of 6.20 eV for AgGaS₂ and Ag–S nearest across (its joined cell's furthest atom, of Ag, moved 1.30 Å; less sure, for a rearranged joined cell)"], "bonding": "shortest distance across 2.34 Å (Ga–S, the film's atom first); contacts within 1.17 times their covalent radii and 0.7 Å of both atoms' shortest: Ga–S 3.0 per nm² at 2.34–2.42 Å, S–Sr 6.0 per nm² at 2.85–3.21 Å", "structure": {"cell_A": [[5.762, 8.631, 0.0], [-5.762, 8.631, 0.0], [0.0, 0.0, 57.6]], "symbols": "S Sr Sr S S S S Sr Sr S S S S Sr Sr S S S S Sr Sr S S S S Sr Sr S S S S Sr Sr S S S S Sr Sr S S S S Sr Sr S S S S Sr Sr S S S S Sr Sr S S S S Sr Sr S S S S Sr Sr S S S S Sr Sr S S S S Sr Sr S S S Ag S Ag S Ga S Ga S Ag S Ag S Ga S Ga S Ag S Ag S Ga S Ga S Ag S Ag S Ga S Ga S Ag S Ag S Ga S Ga S Ag S Ag S Ga S Ga S Ag S Ag S Ga S Ga S Ag S Ag S Ga S Ga S Ag S Ag S Ga S Ga S Ag S Ag S Ga S Ga S Ag S Ag S Ga S Ga S Ag S Ag S Ga S Ga S Ag S Ag S Ga S Ga S Ag S Ag S Ga S Ga S Ag S Ag S Ga S Ga S", "substrate_atoms": 84, "positions_from_the_learned_potential_A": [[-1.12, 15.1, 6.74], [-4.98, 8.6, 7.56], [0.79, 4.35, 7.56], [-2.06, 9.73, 7.47], [-2.06, 11.85, 7.47], [3.04, 6.48, 8.11], [1.26, 2.16, 9.64], [-2.38, 12.94, 10.32], [-2.38, 8.64, 10.32], [0.51, 5.42, 10.35], [0.52, 7.53, 10.35], [-0.31, 10.79, 11.05], [3.81, 6.47, 12.5], [-5.62, 8.63, 13.2], [0.14, 4.32, 13.2], [-2.74, 9.74, 13.2], [-2.74, 11.84, 13.2], [2.23, 6.47, 13.89], [0.58, 2.16, 15.36], [2.67, 4.32, 16.06], [-3.09, 8.63, 16.06], [-0.21, 14.05, 16.06], [-0.21, 16.16, 16.06], [-1.0, 10.79, 16.75], [3.11, 6.47, 18.22], [-0.56, 8.63, 18.92], [-0.56, 12.95, 18.92], [-3.44, 9.74, 18.92], [-3.44, 11.84, 18.92], [1.53, 6.47, 19.61], [-0.17, 10.78, 21.09], [1.95, 4.36, 21.78], [-3.82, 8.64, 21.77], [-0.87, 14.05, 21.76], [4.89, 7.53, 21.81], [-1.76, 10.77, 22.47], [2.47, 6.52, 23.78], [-1.27, 8.6, 24.54], [-1.22, 12.87, 24.58], [-4.19, 9.75, 24.7], [1.53, 3.21, 24.87], [0.83, 6.53, 25.09], [-1.12, 6.47, 6.74], [0.78, 8.6, 7.56], [0.79, 12.98, 7.56], [3.7, 9.73, 7.47], [-2.06, 3.22, 7.47], [-2.72, 6.48, 8.11], [1.26, 10.79, 9.64], [-2.38, 4.31, 10.32], [3.39, 8.64, 10.32], [0.51, 14.05, 10.35], [0.52, 16.16, 10.35], [-0.31, 2.16, 11.05], [-1.95, 6.47, 12.5], [0.14, 8.63, 13.2], [0.14, 12.95, 13.2], [3.02, 9.74, 13.2], [3.02, 11.84, 13.2], [-3.53, 6.47, 13.89], [0.58, 10.79, 15.36], [2.67, 12.95, 16.06], [2.67, 8.63, 16.06], [-0.21, 5.42, 16.06], [-0.21, 7.52, 16.06], [-1.0, 2.16, 16.75], [-2.66, 6.47, 18.22], [5.2, 8.63, 18.92], [-0.56, 4.32, 18.92], [2.32, 9.74, 18.92], [2.32, 11.84, 18.92], [-4.23, 6.47, 19.61], [-0.13, 2.16, 21.14], [2.0, 12.91, 21.71], [2.0, 8.63, 21.76], [-0.92, 5.4, 21.79], [-0.92, 7.51, 21.73], [4.08, 10.8, 22.57], [-3.34, 6.42, 23.86], [4.53, 8.64, 24.83], [-1.31, 4.36, 24.78], [1.5, 9.71, 24.69], [1.53, 11.79, 24.45], [0.81, 15.01, 25.19], [3.41, 9.92, 50.38], [-0.94, 14.61, 50.86], [0.37, 7.1, 49.64], [2.57, 8.17, 49.04], [4.39, 6.76, 48.8], [0.38, 10.93, 48.08], [2.19, 9.72, 47.39], [-1.87, 14.04, 46.99], [-0.0, 6.76, 46.14], [1.75, 8.51, 45.52], [3.52, 6.8, 44.91], [-0.37, 11.16, 44.05], [1.32, 9.71, 43.63], [3.11, 5.2, 42.99], [4.89, 9.71, 42.35], [0.83, 8.28, 41.93], [2.71, 6.79, 41.07], [4.47, 8.51, 40.46], [0.48, 9.67, 39.85], [2.35, 5.4, 38.99], [4.05, 9.71, 38.57], [0.07, 8.08, 37.93], [1.85, 6.83, 37.29], [3.55, 8.28, 36.87], [-0.33, 9.67, 36.01], [1.43, 11.39, 35.4], [3.2, 9.67, 34.79], [-0.69, 8.28, 33.93], [1.01, 6.83, 33.51], [2.79, 8.08, 32.87], [-1.19, 15.46, 32.23], [0.5, 11.16, 31.78], [2.29, 9.54, 30.84], [-1.64, 14.27, 30.38], [0.08, 6.67, 29.68], [1.9, 8.25, 28.7], [3.73, 6.89, 28.53], [-0.35, 10.93, 27.44], [1.64, 9.86, 27.08], [3.49, 5.28, 27.01], [-2.35, 12.79, 50.38], [-0.94, 8.85, 50.86], [0.37, 1.35, 49.64], [-3.19, 11.05, 49.04], [-1.37, 9.63, 48.8], [0.38, 5.18, 48.08], [2.19, 3.97, 47.39], [-1.87, 8.29, 46.99], [-0.0, 1.01, 46.14], [1.75, 2.76, 45.52], [-2.24, 9.67, 44.91], [-0.37, 5.4, 44.05], [1.32, 3.96, 43.63], [-2.65, 8.08, 42.99], [-0.87, 12.59, 42.35], [0.83, 2.52, 41.93], [-3.05, 9.67, 41.07], [-1.29, 11.39, 40.46], [0.48, 3.92, 39.85], [-3.41, 8.28, 38.99], [-1.72, 12.59, 38.57], [0.07, 2.33, 37.93], [-3.91, 9.71, 37.29], [-2.21, 11.15, 36.87], [-0.33, 3.91, 36.01], [1.43, 5.64, 35.4], [-2.56, 12.55, 34.79], [-0.69, 2.53, 33.93], [-4.76, 9.71, 33.51], [-2.97, 10.96, 32.87], [-1.19, 9.71, 32.23], [0.55, 5.37, 31.8], [2.4, 3.78, 30.81], [-1.58, 8.5, 30.37], [0.15, 1.0, 29.83], [-3.75, 11.0, 28.74], [-1.96, 9.62, 28.41], [-0.25, 5.1, 27.7], [1.66, 3.98, 27.16], [-2.2, 7.79, 27.13], [-2.35, 7.04, 50.38], [-0.94, 3.1, 50.86], [0.37, 12.86, 49.64], [-3.19, 5.29, 49.04], [-1.37, 3.88, 48.8], [0.38, 16.69, 48.08], [-3.57, 6.85, 47.39], [3.89, 11.17, 46.99], [-0.0, 12.52, 46.14], [1.75, 14.27, 45.52], [-2.24, 3.92, 44.91], [5.39, 8.28, 44.05], [-4.44, 6.83, 43.63], [3.11, 10.96, 42.99], [-0.87, 6.83, 42.35], [0.83, 14.03, 41.93], [2.71, 12.55, 41.07], [-1.29, 5.64, 40.46], [0.48, 15.43, 39.85], [2.35, 11.16, 38.99], [-1.72, 6.83, 38.57], [0.07, 13.83, 37.93], [1.85, 12.59, 37.29], [-2.21, 5.4, 36.87], [-0.33, 15.42, 36.01], [-4.33, 8.51, 35.4], [-2.56, 6.8, 34.79], [-0.69, 14.04, 33.93], [1.01, 12.59, 33.51], [-2.97, 5.2, 32.87], [-1.19, 3.96, 32.23], [-5.18, 8.21, 31.84], [-3.32, 6.67, 30.79], [-1.63, 2.67, 30.43], [-0.08, 12.33, 29.6], [1.93, 13.77, 28.84], [-1.94, 3.86, 28.54], [-0.26, 16.75, 27.82], [-4.21, 6.83, 27.35], [3.64, 10.91, 26.92]], "relaxed_positions_A": [[-1.12, 15.1, 6.74], [-4.98, 8.6, 7.56], [0.79, 4.35, 7.56], [-2.06, 9.73, 7.47], [-2.06, 11.85, 7.47], [3.04, 6.48, 8.11], [1.26, 2.16, 9.64], [-2.38, 12.94, 10.32], [-2.38, 8.64, 10.32], [0.51, 5.42, 10.35], [0.52, 7.53, 10.35], [-0.31, 10.79, 11.05], [3.81, 6.47, 12.5], [-5.62, 8.63, 13.2], [0.14, 4.32, 13.2], [-2.74, 9.74, 13.2], [-2.74, 11.84, 13.2], [2.23, 6.47, 13.89], [0.58, 2.16, 15.36], [2.67, 4.32, 16.06], [-3.09, 8.63, 16.06], [-0.21, 14.05, 16.06], [-0.21, 16.16, 16.06], [-1.0, 10.79, 16.75], [3.11, 6.47, 18.22], [-0.56, 8.63, 18.92], [-0.56, 12.95, 18.92], [-3.44, 9.74, 18.92], [-3.44, 11.84, 18.92], [1.53, 6.47, 19.61], [-0.17, 10.78, 21.08], [1.95, 4.35, 21.79], [-3.82, 8.64, 21.77], [-0.87, 14.05, 21.76], [4.89, 7.53, 21.8], [-1.76, 10.76, 22.47], [2.47, 6.51, 23.77], [-1.26, 8.61, 24.55], [-1.2, 12.87, 24.59], [-4.18, 9.76, 24.7], [1.53, 3.22, 24.87], [0.83, 6.52, 25.08], [-1.12, 6.47, 6.74], [0.78, 8.6, 7.56], [0.79, 12.98, 7.56], [3.7, 9.73, 7.47], [-2.06, 3.22, 7.47], [-2.72, 6.48, 8.11], [1.26, 10.79, 9.64], [-2.38, 4.31, 10.32], [3.39, 8.64, 10.32], [0.51, 14.05, 10.35], [0.52, 16.16, 10.35], [-0.31, 2.16, 11.05], [-1.95, 6.47, 12.5], [0.14, 8.63, 13.2], [0.14, 12.95, 13.2], [3.02, 9.74, 13.2], [3.02, 11.84, 13.2], [-3.53, 6.47, 13.89], [0.58, 10.79, 15.36], [2.67, 12.95, 16.06], [2.67, 8.63, 16.06], [-0.21, 5.42, 16.06], [-0.21, 7.52, 16.06], [-1.0, 2.16, 16.75], [-2.66, 6.47, 18.22], [5.2, 8.63, 18.92], [-0.56, 4.32, 18.92], [2.32, 9.74, 18.92], [2.32, 11.84, 18.92], [-4.23, 6.47, 19.61], [-0.13, 2.15, 21.13], [2.01, 12.91, 21.72], [2.0, 8.63, 21.77], [-0.92, 5.41, 21.78], [-0.92, 7.52, 21.73], [4.08, 10.81, 22.57], [-3.34, 6.42, 23.86], [4.53, 8.64, 24.84], [-1.31, 4.37, 24.79], [1.51, 9.7, 24.68], [1.55, 11.78, 24.43], [0.81, 15.02, 25.18], [3.41, 9.92, 50.39], [-0.94, 14.61, 50.86], [0.36, 7.1, 49.65], [2.57, 8.17, 49.04], [4.39, 6.76, 48.81], [0.38, 10.93, 48.08], [2.19, 9.73, 47.39], [-1.87, 14.04, 47.0], [-0.01, 6.76, 46.15], [1.75, 8.51, 45.52], [3.52, 6.8, 44.92], [-0.37, 11.16, 44.06], [1.32, 9.71, 43.64], [3.11, 5.2, 43.0], [4.89, 9.71, 42.35], [0.83, 8.28, 41.93], [2.71, 6.79, 41.08], [4.47, 8.51, 40.46], [0.48, 9.67, 39.86], [2.35, 5.41, 39.0], [4.04, 9.71, 38.58], [0.07, 8.08, 37.94], [1.85, 6.84, 37.29], [3.55, 8.28, 36.87], [-0.33, 9.67, 36.02], [1.43, 11.39, 35.4], [3.2, 9.67, 34.8], [-0.69, 8.28, 33.94], [1.0, 6.84, 33.52], [2.79, 8.08, 32.88], [-1.19, 15.47, 32.23], [0.5, 11.16, 31.78], [2.28, 9.53, 30.84], [-1.65, 14.27, 30.38], [0.08, 6.67, 29.7], [1.89, 8.24, 28.7], [3.73, 6.89, 28.54], [-0.35, 10.93, 27.43], [1.63, 9.85, 27.09], [3.49, 5.27, 27.02], [-2.35, 12.8, 50.39], [-0.94, 8.86, 50.86], [0.36, 1.35, 49.65], [-3.19, 11.05, 49.04], [-1.37, 9.64, 48.81], [0.38, 5.18, 48.08], [2.19, 3.97, 47.39], [-1.87, 8.29, 47.0], [-0.01, 1.01, 46.15], [1.75, 2.76, 45.52], [-2.25, 9.67, 44.92], [-0.37, 5.41, 44.06], [1.32, 3.96, 43.64], [-2.65, 8.08, 43.0], [-0.87, 12.59, 42.35], [0.83, 2.52, 41.93], [-3.05, 9.67, 41.08], [-1.29, 11.39, 40.46], [0.48, 3.92, 39.86], [-3.41, 8.28, 39.0], [-1.72, 12.59, 38.58], [0.07, 2.33, 37.94], [-3.91, 9.71, 37.29], [-2.21, 11.16, 36.87], [-0.33, 3.92, 36.02], [1.43, 5.64, 35.4], [-2.56, 12.55, 34.8], [-0.69, 2.53, 33.94], [-4.76, 9.71, 33.52], [-2.97, 10.96, 32.88], [-1.19, 9.71, 32.23], [0.55, 5.36, 31.8], [2.4, 3.77, 30.8], [-1.59, 8.51, 30.37], [0.14, 1.0, 29.84], [-3.76, 10.99, 28.73], [-1.97, 9.62, 28.42], [-0.26, 5.11, 27.7], [1.65, 3.98, 27.16], [-2.22, 7.79, 27.12], [-2.35, 7.04, 50.39], [-0.94, 3.1, 50.86], [0.36, 12.86, 49.65], [-3.19, 5.3, 49.04], [-1.37, 3.88, 48.81], [0.38, 16.69, 48.08], [-3.58, 6.85, 47.39], [3.89, 11.17, 47.0], [-0.01, 12.52, 46.15], [1.75, 14.27, 45.52], [-2.25, 3.92, 44.92], [5.39, 8.28, 44.06], [-4.44, 6.84, 43.64], [3.11, 10.96, 43.0], [-0.87, 6.84, 42.35], [0.83, 14.03, 41.93], [2.71, 12.55, 41.08], [-1.29, 5.64, 40.46], [0.48, 15.43, 39.86], [2.35, 11.16, 39.0], [-1.72, 6.84, 38.58], [0.07, 13.84, 37.94], [1.85, 12.59, 37.29], [-2.21, 5.4, 36.87], [-0.33, 15.42, 36.02], [-4.33, 8.51, 35.4], [-2.56, 6.8, 34.8], [-0.69, 14.04, 33.94], [1.0, 12.59, 33.52], [-2.97, 5.2, 32.88], [-1.19, 3.96, 32.23], [-5.17, 8.2, 31.84], [-3.31, 6.66, 30.79], [-1.64, 2.68, 30.44], [-0.09, 12.33, 29.6], [1.92, 13.76, 28.84], [-1.93, 3.86, 28.54], [-0.27, 16.76, 27.81], [-4.22, 6.83, 27.36], [3.64, 10.91, 26.93]], "largest_force_eV_per_A": 0.03}, "run_times": ["structure search with the learned potential PET-MAD and D3 (204 atoms): 341 s on 16 vCPUs (AMD EPYC).", "r²SCAN+rVV10 potentials and edges of a bulk crystal in our DFT code, 2 runs (6 to 8 atoms): 5 to 6 s each on 16 vCPUs (AMD EPYC).", "HSE06 band edges of a bulk crystal in our DFT code, 2 runs (6 to 8 atoms): 10 to 11 s each on 16 vCPUs (AMD EPYC).", "r²SCAN+rVV10 relaxation of a slab in our DFT code, 5 runs (84 to 204 atoms): 85 to 415 s each on 16 vCPUs (AMD EPYC, Intel Xeon).", "r²SCAN+rVV10 single point of a slab in our DFT code, 5 runs (84 to 204 atoms): 42 to 230 s each on 16 vCPUs (AMD EPYC, Intel Xeon)."]}